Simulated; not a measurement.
{"material": "P-3m1 Mg₃Nb₆O₁₁(0001) on Pmc2₁ AlInN₂(100) [wurtzite (11-20)]", "family": "junctions of semiconductors and insulators", "design": {"substrate": "AlInN2", "film": "Mg3Nb6O11", "fit": 1}, "method": "One abrupt interface between two stoichiometric slabs in vacuum, at 0 K, with the film strained to the substrate. Indices are on the axes of each space group's standard setting. Each crystal was relaxed beforehand in r²SCAN+rVV10 in VASP. The learned potential PET-MAD ranked its faces and endings, and with D3 chose the arrangement, and but for magnetic metals and some other magnets set the film's thinning and inner displacements and each slab's far face, which DFT holds as they are. r²SCAN+rVV10 in our DFT code (PAW, 480 eV, dipole correction) relaxed up to 6 Å on each side of the interface, and the same atoms of each slab alone, for up to three pairs of endings. The values are those of the pair with the highest work of separation less the cost of its two cuts, which is the potential's less what the bare slabs gain in DFT. Band edges are those of the unstrained bulk crystals in HSE06, plus any spin–orbit shift from r²SCAN in VASP, lined up by the atoms' potentials in each slab's middle, and followed to the interface along any field there.", "check_against_measurements": {"summary": "The valence offsets were compared with published measurements on 103 pairs, whatever face was measured, and the conduction offsets on 40, many of them derived from measured gaps. They were 0.91 and 0.93 eV off (root mean square). Half of the valence offsets were within 0.38 eV, but 19 missed by over 1 eV, and the worst by 3.9 eV. Sorted afterwards, those with a face that is said to be made neutral by a partly filled plane, or with a warning of a field, did no better than predicting no change, and those with a gap of over 6 eV were about 1.2 eV off. The work and the dipole are unchecked. About a fifth of the library was added after this comparison: most of its magnets, ordered alloys and semimetals, every crystal of over 24 atoms, and those with Pr, Nd or a noble gas.", "properties": {"valence offset": {"bar": "missed, with a mean error in a change of 0.92 eV, against a bar of 0.35 and 1.76 for predicting no change", "least_change_taken_as_resolved": "0.95 eV"}, "conduction offset": {"bar": "missed, with a mean error in a change of 0.70 eV, against a bar of 0.35 and 1.42 for predicting no change", "least_change_taken_as_resolved": "0.95 eV"}}}, "warnings": ["Under this face, AlInN₂'s ordered cell has planes with unlike shares of In and Al, where a random alloy's are alike. So its bare levels and the values belong to this ordering and ending, and needn't be the alloy's.", "AlInN₂ is a small ordered cell, which stands for a crystal whose mixed atoms are usually disordered. Its gap and band edges may differ from a random one's by a few tenths of an eV.", "Nothing tests how far the two crystals would react in time, or whether this interface could be grown. Other faces, endings or oxygen contents can give very different values."], "caution": "Some of these results are doubtful; see the notes after them.", "substrate": {"formula": "AlInN2", "space_group": "Pmc2_1", "lattice_lengths_A": [3.288, 5.762, 5.368], "face": "(100)", "cells_in_the_ending": 1, "outer_planes_before_relaxing": "In₂N₂, Al₂N₂ at 1.6 Å", "on_the_relaxed_bare_face": "each element's outermost atom lies at a depth of 0.0 Å for N, 0.0 Å for In and 1.6 Å for Al", "hse06_gap_eV": 2.51, "r2scan_rvv10_gap_without_spin_orbit_coupling_eV": 1.75, "spin_orbit_coupling_included": true, "bare_ionisation_energy_eV": 5.72, "bare_electron_affinity_eV": 3.2}, "film": {"formula": "Mg3Nb6O11", "space_group": "P-3m1", "lattice_lengths_A": [6.031, 6.031, 7.445], "face": "(0001)", "cells_in_the_ending": 2, "outer_planes_before_relaxing": "Mg, Mg₂ at 0.6 Å, O₈ at 1.3 Å, Nb₆ at 2.6 Å", "on_the_relaxed_bare_face": "each element's outermost atom lies at a depth of 0.0 Å for Mg, 1.2 Å for O and 2.5 Å for Nb", "note": "The lattice lengths are the unstrained crystal's, and the bare levels the strained film's.", "hse06_gap_eV": 1.18, "r2scan_rvv10_gap_without_spin_orbit_coupling_eV": 0.48, "spin_orbit_coupling_included": true, "bare_ionisation_energy_eV": 3.99, "bare_electron_affinity_eV": 2.81}, "fit": "2 cells of Mg₃Nb₆O₁₁(0001) on 2 of AlInN₂(100), with [2-1-10] along [010], in 61.9 Å² and 216 atoms; the film is strained by +2.8% and −4.5% in the plane and +0.7% along its normal", "values": {"valence_offset_eV": 1.76, "conduction_offset_eV": 0.43, "work_of_separation_J_per_m2": 1.56, "shortest_distance_across_A": 1.96, "interface_dipole_eV": 0.04, "alignment": "staggered (type II), with the lower conduction edge in AlInN₂ and the higher valence edge in Mg₃Nb₆O₁₁"}, "standard_errors": {}, "definitions": {"valence_offset_eV": "The film's valence edge less the substrate's.", "conduction_offset_eV": "The film's conduction edge less the substrate's.", "work_of_separation_J_per_m2": "The energy to part the interface into two relaxed slabs, with the film still strained.", "shortest_distance_across_A": "The shortest distance between an atom of the substrate and one of the film.", "interface_dipole_eV": "How far joining raises the film's levels against the substrate's, from where a common vacuum level puts them."}, "search": ["the learned potential PET-MAD, with D3's dispersion, relaxed 32 placings of 2 pairs of endings, and has a work of separation of 1.61 J/m² for this one", "AlInN₂ ends, before relaxing and in one cell of its face, in In₂N₂, Al₂N₂ at 1.6 Å", "Mg₃Nb₆O₁₁(0001) is made neutral by a partly filled outer plane, and ends, before relaxing and in 2 cells of its face, in Mg, Mg₂ at 0.6 Å, O₈ at 1.3 Å, Nb₆ at 2.6 Å", "AlInN₂'s indices are on its ordered cell's axes, and its (100) is the (11-20) face of its parent wurtzite"], "other_endings": ["in the same DFT with AlInN₂ ending in Al₂N₂, In₂N₂ at 1.6 Å, which ranks 0.17 J/m² behind: valence offset +2.24 eV, conduction offset +0.91 eV, dipole −0.56 eV and work of separation 1.38 J/m², with a bare ionisation energy of 6.79 eV for AlInN₂ and O–Al nearest across (its joined cell's furthest atom, of Al, moved 1.18 Å; less sure, for a field in a slab, charge in r²SCAN's own bands and states deep in a bare slab's gap)"], "bonding": "shortest distance across 1.96 Å (Mg–N, the film's atom first); contacts within 1.17 times their covalent radii and 0.7 Å of both atoms' shortest: Mg–N 4.8 per nm² at 1.96–2.18 Å, O–In 3.2 per nm² at 2.32–2.35 Å", "structure": {"cell_A": [[0.0, 5.762, 0.0], [-10.736, 0.0, 0.0], [0.0, 0.0, 56.0]], "symbols": "Al Al N N In In N N Al Al N N In In N N Al Al N N In In N N Al Al N N In In N N Al Al N N In In N N Al Al N N In In N N Al Al N N In In N N Al Al N N In In N N Al Al N N In In N N Al Al N N In In N N Al Al N N In In N N Al Al N N In In N N Mg Mg Mg O O O O O O O O Nb Nb Nb Nb Nb Nb O O O O O O Nb Nb Nb Nb Nb Nb O O O O O O O O Mg Mg Mg Mg Mg Mg O O O O O O O O Nb Nb Nb Nb Nb Nb O O O O O O Nb Nb Nb Nb Nb Nb O O O O O O O O Mg Mg Mg Mg Mg Mg O O O O O O O O Nb Nb Nb Nb Nb Nb O O O O O O Nb Nb Nb Nb Nb Nb O O O O O O O O Mg Mg Mg", "substrate_atoms": 96, "positions_from_the_learned_potential_A": [[-2.61, 3.59, 7.42], [-5.29, 2.18, 7.42], [-0.86, 3.67, 7.11], [-3.54, 2.1, 7.11], [-5.39, 4.79, 8.69], [-2.71, 0.98, 8.69], [-3.22, 4.67, 8.81], [-0.54, 1.09, 8.81], [-2.67, 3.79, 10.45], [-5.35, 1.97, 10.45], [-0.78, 3.68, 10.4], [-3.47, 2.08, 10.4], [-5.36, 4.75, 12.06], [-2.68, 1.01, 12.06], [-3.18, 4.67, 12.06], [-0.5, 1.09, 12.06], [-2.67, 3.81, 13.71], [-5.36, 1.96, 13.71], [-0.8, 3.65, 13.71], [-3.48, 2.11, 13.71], [-5.36, 4.75, 15.35], [-2.68, 1.01, 15.35], [-3.18, 4.67, 15.35], [-0.5, 1.09, 15.35], [-2.67, 3.81, 16.99], [-5.36, 1.96, 16.99], [-0.8, 3.65, 16.99], [-3.48, 2.11, 16.99], [-5.36, 4.75, 18.64], [-2.68, 1.01, 18.64], [-3.18, 4.67, 18.64], [-0.5, 1.09, 18.64], [-2.67, 3.81, 20.28], [-5.36, 1.96, 20.28], [-0.8, 3.65, 20.28], [-3.48, 2.11, 20.28], [-5.35, 4.76, 21.87], [-2.69, 1.05, 21.94], [-3.18, 4.7, 21.93], [-0.52, 1.08, 21.9], [-2.69, 3.9, 23.6], [-5.42, 1.97, 23.48], [-0.82, 3.61, 23.66], [-3.53, 2.2, 23.67], [-5.31, 4.95, 24.99], [-2.4, 1.19, 25.16], [-3.21, 4.92, 25.14], [-0.36, 1.0, 25.08], [-7.98, 3.59, 7.42], [-10.66, 2.18, 7.42], [-6.23, 3.67, 7.11], [-8.91, 2.1, 7.11], [-0.03, 4.79, 8.69], [-8.08, 0.98, 8.69], [-8.59, 4.67, 8.81], [-5.9, 1.09, 8.81], [-8.04, 3.79, 10.45], [-10.72, 1.97, 10.45], [-6.15, 3.68, 10.4], [-8.83, 2.08, 10.4], [-10.73, 4.75, 12.06], [-8.05, 1.01, 12.06], [-8.55, 4.67, 12.06], [-5.87, 1.09, 12.06], [-8.04, 3.81, 13.71], [-10.73, 1.96, 13.71], [-6.16, 3.65, 13.71], [-8.85, 2.11, 13.71], [-10.73, 4.75, 15.35], [-8.05, 1.01, 15.35], [-8.55, 4.67, 15.35], [-5.87, 1.09, 15.35], [-8.04, 3.81, 16.99], [-10.73, 1.96, 16.99], [-6.16, 3.65, 16.99], [-8.85, 2.11, 16.99], [-10.73, 4.75, 18.64], [-8.05, 1.01, 18.64], [-8.55, 4.67, 18.64], [-5.87, 1.09, 18.64], [-8.04, 3.81, 20.28], [-10.73, 1.96, 20.28], [-6.16, 3.65, 20.28], [-8.85, 2.11, 20.28], [-0.04, 4.74, 21.96], [-8.06, 0.95, 21.87], [-8.58, 4.62, 21.94], [-5.88, 1.09, 21.89], [-8.09, 3.7, 23.55], [-10.7, 1.91, 23.52], [-6.19, 3.68, 23.58], [-8.82, 1.98, 23.59], [-0.07, 4.71, 25.35], [-8.18, 0.63, 25.13], [-8.68, 4.37, 25.19], [-6.09, 1.09, 24.99], [-0.08, 5.53, 48.89], [-7.32, 5.52, 48.0], [-1.88, 2.64, 48.13], [-6.25, 4.07, 47.49], [-9.19, 5.53, 47.68], [-6.26, 1.21, 47.49], [-0.84, 1.13, 47.59], [-3.66, 2.65, 47.5], [-0.84, 4.16, 47.59], [-8.93, 2.65, 47.36], [-3.51, 5.53, 47.37], [-9.95, 4.17, 46.27], [-7.05, 2.64, 46.33], [-9.94, 1.13, 46.27], [-4.58, 1.29, 46.34], [-1.7, 5.52, 46.25], [-4.58, 4.01, 46.35], [-0.06, 2.64, 45.14], [-8.1, 4.1, 45.14], [-8.1, 1.19, 45.14], [-5.4, 5.53, 45.13], [-2.73, 1.21, 45.12], [-2.72, 4.07, 45.12], [-6.25, 4.0, 43.98], [-9.16, 5.52, 43.98], [-6.25, 1.29, 43.98], [-0.89, 1.12, 43.97], [-3.79, 2.64, 43.99], [-0.89, 4.17, 43.97], [-7.3, 5.53, 42.77], [-1.93, 2.65, 42.77], [-9.99, 4.14, 42.68], [-7.08, 2.64, 42.65], [-9.99, 1.14, 42.69], [-4.62, 1.26, 42.68], [-1.71, 5.52, 42.65], [-4.62, 4.03, 42.69], [-8.95, 2.64, 41.95], [-3.58, 5.52, 41.95], [-0.05, 5.53, 41.38], [-5.42, 2.64, 41.38], [-7.25, 5.53, 40.81], [-1.88, 2.64, 40.81], [-6.21, 4.03, 40.07], [-9.12, 5.53, 40.1], [-6.21, 1.26, 40.07], [-0.84, 1.14, 40.07], [-3.75, 2.65, 40.1], [-0.84, 4.14, 40.07], [-8.9, 2.64, 39.99], [-3.53, 5.52, 39.99], [-9.94, 4.16, 38.79], [-7.03, 2.64, 38.78], [-9.95, 1.12, 38.78], [-4.57, 1.28, 38.79], [-1.66, 5.52, 38.78], [-4.58, 4.0, 38.78], [-0.04, 2.64, 37.63], [-8.1, 4.08, 37.63], [-8.09, 1.2, 37.63], [-5.41, 5.52, 37.63], [-2.73, 1.2, 37.63], [-2.73, 4.08, 37.63], [-6.26, 4.01, 36.47], [-9.17, 5.52, 36.48], [-6.25, 1.29, 36.47], [-0.89, 1.12, 36.47], [-3.8, 2.64, 36.48], [-0.88, 4.17, 36.47], [-7.3, 5.53, 35.27], [-1.93, 2.65, 35.27], [-9.99, 4.14, 35.18], [-7.08, 2.64, 35.15], [-9.99, 1.14, 35.19], [-4.62, 1.26, 35.18], [-1.71, 5.52, 35.15], [-4.62, 4.03, 35.19], [-8.95, 2.64, 34.45], [-3.58, 5.52, 34.45], [-0.05, 5.53, 33.88], [-5.42, 2.64, 33.88], [-7.25, 5.53, 33.31], [-1.88, 2.64, 33.31], [-6.21, 4.03, 32.57], [-9.12, 5.53, 32.6], [-6.21, 1.26, 32.57], [-0.84, 1.14, 32.57], [-3.75, 2.65, 32.6], [-0.84, 4.14, 32.57], [-8.9, 2.64, 32.49], [-3.53, 5.52, 32.49], [-9.94, 4.18, 31.27], [-7.05, 2.63, 31.3], [-9.95, 1.13, 31.28], [-4.58, 1.27, 31.3], [-1.67, 5.55, 31.27], [-4.57, 3.98, 31.27], [-0.08, 2.68, 30.16], [-8.11, 4.06, 30.12], [-8.09, 1.16, 30.19], [-5.42, 5.47, 30.15], [-2.71, 1.22, 30.16], [-2.77, 4.11, 30.1], [-6.28, 3.93, 28.98], [-9.15, 5.58, 28.91], [-6.29, 1.19, 29.04], [-0.82, 1.23, 28.86], [-3.78, 2.55, 28.99], [-0.9, 4.23, 28.96], [-7.29, 5.45, 27.87], [-1.98, 2.72, 27.82], [-10.09, 4.24, 27.65], [-7.09, 2.53, 27.66], [-9.81, 1.37, 27.84], [-4.55, 1.04, 27.76], [-1.72, 5.62, 27.74], [-4.76, 3.8, 27.56], [-8.83, 3.02, 26.9], [-3.46, 5.14, 27.19], [-5.51, 2.22, 26.49]], "relaxed_positions_A": [[-2.61, 3.59, 7.42], [-5.29, 2.18, 7.42], [-0.86, 3.67, 7.11], [-3.54, 2.1, 7.11], [-5.39, 4.79, 8.69], [-2.71, 0.98, 8.69], [-3.22, 4.67, 8.81], [-0.54, 1.09, 8.81], [-2.67, 3.79, 10.45], [-5.35, 1.97, 10.45], [-0.78, 3.68, 10.4], [-3.47, 2.08, 10.4], [-5.36, 4.75, 12.06], [-2.68, 1.01, 12.06], [-3.18, 4.67, 12.06], [-0.5, 1.09, 12.06], [-2.67, 3.81, 13.71], [-5.36, 1.96, 13.71], [-0.8, 3.65, 13.71], [-3.48, 2.11, 13.71], [-5.36, 4.75, 15.35], [-2.68, 1.01, 15.35], [-3.18, 4.67, 15.35], [-0.5, 1.09, 15.35], [-2.67, 3.81, 16.99], [-5.36, 1.96, 16.99], [-0.8, 3.65, 16.99], [-3.48, 2.11, 16.99], [-5.36, 4.75, 18.64], [-2.68, 1.01, 18.64], [-3.18, 4.67, 18.64], [-0.5, 1.09, 18.64], [-2.67, 3.81, 20.28], [-5.36, 1.96, 20.28], [-0.8, 3.65, 20.28], [-3.48, 2.11, 20.28], [-5.35, 4.76, 21.89], [-2.71, 1.09, 22.04], [-3.18, 4.72, 21.91], [-0.53, 1.09, 21.88], [-2.7, 3.95, 23.61], [-5.41, 1.98, 23.47], [-0.85, 3.62, 23.66], [-3.54, 2.24, 23.74], [-5.3, 4.97, 24.96], [-2.38, 1.4, 25.44], [-3.21, 5.05, 25.09], [-0.39, 1.02, 25.05], [-7.98, 3.59, 7.42], [-10.66, 2.18, 7.42], [-6.23, 3.67, 7.11], [-8.91, 2.1, 7.11], [-0.03, 4.79, 8.69], [-8.08, 0.98, 8.69], [-8.59, 4.67, 8.81], [-5.9, 1.09, 8.81], [-8.04, 3.79, 10.45], [-10.72, 1.97, 10.45], [-6.15, 3.68, 10.4], [-8.83, 2.08, 10.4], [-10.73, 4.75, 12.06], [-8.05, 1.01, 12.06], [-8.55, 4.67, 12.06], [-5.87, 1.09, 12.06], [-8.04, 3.81, 13.71], [-10.73, 1.96, 13.71], [-6.16, 3.65, 13.71], [-8.85, 2.11, 13.71], [-10.73, 4.75, 15.35], [-8.05, 1.01, 15.35], [-8.55, 4.67, 15.35], [-5.87, 1.09, 15.35], [-8.04, 3.81, 16.99], [-10.73, 1.96, 16.99], [-6.16, 3.65, 16.99], [-8.85, 2.11, 16.99], [-10.73, 4.75, 18.64], [-8.05, 1.01, 18.64], [-8.55, 4.67, 18.64], [-5.87, 1.09, 18.64], [-8.04, 3.81, 20.28], [-10.73, 1.96, 20.28], [-6.16, 3.65, 20.28], [-8.85, 2.11, 20.28], [-0.05, 4.75, 21.98], [-8.06, 0.95, 21.9], [-8.59, 4.61, 21.92], [-5.87, 1.09, 21.86], [-8.11, 3.68, 23.55], [-10.72, 1.92, 23.53], [-6.21, 3.67, 23.58], [-8.83, 1.95, 23.59], [-0.15, 4.75, 25.36], [-8.21, 0.58, 25.19], [-8.76, 4.34, 25.14], [-6.17, 1.06, 24.89], [-0.19, 5.47, 48.75], [-7.43, 5.47, 47.85], [-1.99, 2.59, 47.98], [-6.36, 4.02, 47.35], [-9.3, 5.47, 47.53], [-6.36, 1.16, 47.34], [-0.95, 1.07, 47.44], [-3.77, 2.59, 47.36], [-0.95, 4.11, 47.45], [-9.04, 2.59, 47.21], [-3.62, 5.47, 47.22], [-10.06, 4.11, 46.12], [-7.16, 2.59, 46.18], [-10.05, 1.07, 46.12], [-4.69, 1.23, 46.2], [-1.81, 5.47, 46.11], [-4.69, 3.95, 46.2], [-0.17, 2.59, 44.99], [-8.21, 4.04, 44.99], [-8.21, 1.13, 44.99], [-5.51, 5.47, 44.98], [-2.84, 1.15, 44.97], [-2.83, 4.02, 44.97], [-6.36, 3.94, 43.84], [-9.26, 5.47, 43.83], [-6.36, 1.23, 43.83], [-1.0, 1.06, 43.82], [-3.9, 2.59, 43.84], [-1.0, 4.11, 43.82], [-7.41, 5.47, 42.62], [-2.04, 2.59, 42.62], [-10.1, 4.09, 42.54], [-7.19, 2.59, 42.5], [-10.1, 1.09, 42.54], [-4.73, 1.21, 42.54], [-1.82, 5.47, 42.5], [-4.73, 3.97, 42.54], [-9.06, 2.58, 41.8], [-3.69, 5.46, 41.8], [-0.16, 5.47, 41.23], [-5.52, 2.59, 41.23], [-7.36, 5.47, 40.67], [-1.99, 2.59, 40.67], [-6.32, 3.97, 39.93], [-9.23, 5.47, 39.96], [-6.32, 1.2, 39.93], [-0.95, 1.09, 39.93], [-3.86, 2.59, 39.96], [-0.95, 4.09, 39.93], [-9.01, 2.59, 39.85], [-3.64, 5.47, 39.85], [-10.05, 4.11, 38.64], [-7.14, 2.59, 38.63], [-10.06, 1.07, 38.63], [-4.68, 1.23, 38.64], [-1.77, 5.47, 38.63], [-4.69, 3.95, 38.63], [-0.15, 2.59, 37.48], [-8.21, 4.03, 37.49], [-8.2, 1.14, 37.49], [-5.52, 5.47, 37.48], [-2.84, 1.15, 37.49], [-2.84, 4.02, 37.49], [-6.37, 3.95, 36.33], [-9.28, 5.47, 36.34], [-6.36, 1.23, 36.33], [-1.0, 1.07, 36.33], [-3.91, 2.58, 36.34], [-0.99, 4.11, 36.33], [-7.41, 5.47, 35.12], [-2.04, 2.59, 35.12], [-10.1, 4.09, 35.04], [-7.19, 2.59, 35.0], [-10.1, 1.09, 35.04], [-4.73, 1.21, 35.04], [-1.82, 5.47, 35.0], [-4.73, 3.97, 35.04], [-9.06, 2.58, 34.3], [-3.69, 5.46, 34.3], [-0.16, 5.47, 33.73], [-5.52, 2.59, 33.73], [-7.36, 5.47, 33.17], [-1.99, 2.59, 33.17], [-6.32, 3.97, 32.43], [-9.23, 5.47, 32.46], [-6.32, 1.2, 32.43], [-0.95, 1.09, 32.43], [-3.86, 2.59, 32.46], [-0.95, 4.09, 32.43], [-9.01, 2.59, 32.35], [-3.64, 5.47, 32.35], [-10.06, 4.13, 31.12], [-7.16, 2.59, 31.16], [-10.06, 1.07, 31.14], [-4.68, 1.22, 31.15], [-1.78, 5.48, 31.13], [-4.68, 3.92, 31.12], [-0.19, 2.62, 30.02], [-8.22, 4.0, 29.97], [-8.19, 1.11, 30.05], [-5.53, 5.43, 29.99], [-2.84, 1.16, 29.99], [-2.89, 4.06, 29.9], [-6.41, 3.9, 28.84], [-9.28, 5.52, 28.79], [-6.41, 1.16, 28.9], [-0.93, 1.12, 28.77], [-3.9, 2.5, 28.83], [-1.01, 4.15, 28.82], [-7.41, 5.45, 27.7], [-2.15, 2.55, 27.48], [-10.21, 4.17, 27.51], [-7.21, 2.49, 27.53], [-9.91, 1.29, 27.7], [-4.68, 1.02, 27.62], [-1.8, 5.55, 27.58], [-4.88, 3.79, 27.4], [-8.98, 2.92, 26.79], [-3.56, 5.14, 27.13], [-5.63, 2.23, 26.36]], "largest_force_eV_per_A": 0.07}, "notes_on_the_results": {"warnings": ["Alone, the slab of Mg₃Nb₆O₁₁ has states deep in its gap, as a face that isn't fully reconstructed does. Its bare levels, the dipole and the work may therefore be far from a real surface's, and so may the line-up where the crystals hardly bond."]}, "run_times": ["structure search with the learned potential PET-MAD and D3 (216 atoms): 586 s on 16 vCPUs (AMD EPYC).", "r²SCAN+rVV10 potentials and edges of a bulk crystal in our DFT code, 2 runs (8 to 20 atoms): 5 to 6 s each on 16 vCPUs (AMD EPYC).", "HSE06 band edges of a bulk crystal in our DFT code, 2 runs (8 to 20 atoms): 9 to 12 s each on 16 vCPUs (AMD EPYC).", "r²SCAN+rVV10 relaxation of a slab in our DFT code, 5 runs (96 to 216 atoms): 76 to 2,465 s each on 16 vCPUs (AMD EPYC, Intel Xeon).", "r²SCAN+rVV10 single point of a slab in our DFT code, 5 runs (96 to 216 atoms): 30 to 341 s each on 16 vCPUs (AMD EPYC)."]}